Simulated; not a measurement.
{"material": "Pm-3m YMg(110) on R-3c TeO₃(01-12)", "family": "metals on semiconductors and insulators", "design": {"substrate": "TeO3", "film": "YMg", "fit": 1}, "method": "Our DFT code. r²SCAN+rVV10 with PAW at 480 eV and a dipole correction, on two stoichiometric slabs that meet at one interface, in vacuum. A metal's slab is about 12 Å thick, and another's about 18 to 22 Å, or less in the densest crystals. The learned potential PET-MAD, with D3, thins the strained film, relaxes each slab's far face, and searches the placings of a few stored endings. It moves a magnetic metal, and some other magnets, only as a whole, and those thin as a usual metal does. For up to three pairs of endings, DFT then relaxes up to 6 Å on each side of the interface, with the rest of the film rigid, and the same atoms of each slab alone. The values are those of the pair with the highest work of separation less the cost of its two cuts, which is the potential's less what the bare slabs gain in DFT. Band edges are the unstrained bulk crystals' in HSE06, plus spin–orbit shifts from r²SCAN in VASP where an element is as heavy as Cu (in a magnet, only with Se, Br, Te or I). They are lined up by the atoms' potentials in each slab's middle, and followed to the interface along any field there. Where a metal's carriers enter r²SCAN's own bands, they are read just behind the relaxed atoms. The crystals were relaxed once beforehand in VASP's r²SCAN+rVV10, and PET-MAD ranked their faces.", "check_against_measurements": {"summary": "The barriers were compared with published measurements on 249 pairs, whatever face was measured and with a pair's two barriers related by its measured gap, and were 0.45 eV off for electrons and 0.53 for holes (root mean square), with the largest misses on wide gaps. Their differences between two substrates under one metal beat predicting none, though for electrons only narrowly without the gaps of over 5 eV, but those between two metals on one substrate didn't: they were 0.44 eV off against 0.38, though 70% of those measured at 0.2 eV or more had the right sign. The works were compared with those of 62 pairs, mostly from liquid drops on ceramics or glass and then raised by 28% (the median by which the solid metals' calculated surface energies exceed their liquids' measured surface tensions), and were 0.76 J/m² too high on average, most of all on nitrides, SiC and diamond, and their differences were worse than predicting none (1.04 against 0.54 J/m²). The dipole is unchecked. Where two metals' barriers were calculated to differ by 0.65 eV or more, the measured difference was typically a third of that, so a ranking of metals is the calculation's, and may not hold in real contacts. The 25 electron barriers that were calculated at 0.6 eV or less, with 1.5 eV or more for holes, were 0.5 eV too low on average. About a fifth of the library was added after this comparison: most of its magnets, ordered alloys and semimetals, every crystal of over 24 atoms, and those with Pr, Nd or a noble gas. Eleven electron barriers with those metals, seven of them Cr's, were then 0.77 eV off, or 0.43 without Cr on BN, which was 2.2 eV too low. Three more were stopped unfinished.", "properties": {"electron barrier": {"bar": "missed, with an error in a change of substrate of 0.63 eV, against a bar of 0.40 and 1.31 for predicting no change", "least_change_taken_as_resolved": "0.65 eV"}, "hole barrier": {"bar": "missed, with an error in a change of substrate of 0.80 eV, against a bar of 0.40 and 1.71 for predicting no change", "least_change_taken_as_resolved": "0.8 eV"}}, "failed": {"a barrier's change between two metals on one substrate": "an error of 0.44 eV, against a bar of 0.40 and 0.38 for predicting no change", "work of separation": "an error in a change of 1.04 J/m², against a bar of 0.45 and 0.54 for predicting no change"}}, "known_limit": "Against measurements of liquid metals on crystals with a gap, this method's works of separation did worse than predicting no change. They are those of ideal, clean faces, and can be many times the measured ones, above all on diamond, SiC and nitrides. Our DFT code often warns that a k-mesh, which is shifted off Γ, lacks the crystal's symmetry. For 107 bulk crystals with that warning, the HSE06 gaps were within 0.1 eV of VASP's. Its effect on the slabs is untested.", "no_result": "In the learned potential PET-MAD the two crystals' atoms mix at once, so the search found no abrupt interface.", "run_times": ["HSE06 band edges of a bulk crystal in our DFT code (8 atoms): 11 s on 16 vCPUs (AMD EPYC).", "r²SCAN+rVV10 potentials and edges of a bulk crystal in our DFT code (8 atoms): 7 s on 16 vCPUs (Intel Xeon)."]}